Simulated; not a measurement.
{"material": "Pnma SrCaSn(001) on P6₃/mmc AgCoO₂(0001)", "family": "junctions of semiconductors and insulators", "design": {"substrate": "AgCoO2", "film": "SrCaSn", "fit": 1}, "method": "One abrupt interface between two stoichiometric slabs in vacuum, at 0 K, with the film strained to the substrate. Indices are on the axes of each space group's standard setting. Each crystal was relaxed beforehand in r²SCAN+rVV10 in VASP. The learned potential PET-MAD ranked its faces and endings, and with D3 chose the arrangement, and but for magnetic metals and some other magnets set the film's thinning and inner displacements and each slab's far face, which DFT holds as they are. r²SCAN+rVV10 in our DFT code (PAW, 480 eV, dipole correction) relaxed up to 6 Å on each side of the interface, and the same atoms of each slab alone, for up to three pairs of endings. The values are those of the pair with the highest work of separation less the cost of its two cuts, which is the potential's less what the bare slabs gain in DFT. Band edges are those of the unstrained bulk crystals in HSE06, plus any spin–orbit shift from r²SCAN in VASP, lined up by the atoms' potentials in each slab's middle, and followed to the interface along any field there.", "check_against_measurements": {"summary": "The valence offsets were compared with published measurements on 103 pairs, whatever face was measured, and the conduction offsets on 40, many of them derived from measured gaps. They were 0.91 and 0.93 eV off (root mean square). Half of the valence offsets were within 0.38 eV, but 19 missed by over 1 eV, and the worst by 3.9 eV. Sorted afterwards, those with a face that is said to be made neutral by a partly filled plane, or with a warning of a field, did no better than predicting no change, and those with a gap of over 6 eV were about 1.2 eV off. The work and the dipole are unchecked. About a fifth of the library was added after this comparison: most of its magnets, ordered alloys and semimetals, every crystal of over 24 atoms, and those with Pr, Nd or a noble gas.", "properties": {"valence offset": {"bar": "missed, with a mean error in a change of 0.92 eV, against a bar of 0.35 and 1.76 for predicting no change", "least_change_taken_as_resolved": "0.95 eV"}, "conduction offset": {"bar": "missed, with a mean error in a change of 0.70 eV, against a bar of 0.35 and 1.42 for predicting no change", "least_change_taken_as_resolved": "0.95 eV"}}}, "warnings": ["Nothing tests how far the two crystals would react in time, or whether this interface could be grown. Other faces, endings or oxygen contents can give very different values."], "caution": "Some of these results are doubtful; see the notes after them.", "substrate": {"formula": "AgCoO2", "space_group": "P6_3/mmc", "lattice_lengths_A": [2.853, 2.853, 12.242], "face": "(0001)", "cells_in_the_ending": 2, "outer_planes_before_relaxing": "Ag, O₂ at 2.1 Å", "on_the_relaxed_bare_face": "each element's outermost atom lies at a depth of 0.0 Å for Ag, 1.8 Å for O and 2.7 Å for Co", "hse06_gap_eV": 2.8, "r2scan_rvv10_gap_without_spin_orbit_coupling_eV": 1.12, "spin_orbit_coupling_included": true, "bare_ionisation_energy_eV": 5.95, "bare_electron_affinity_eV": 3.15}, "film": {"formula": "SrCaSn", "space_group": "Pnma", "lattice_lengths_A": [8.417, 5.141, 9.607], "face": "(001)", "cells_in_the_ending": 1, "outer_planes_before_relaxing": "Sr, Sn at 0.7 Å, Ca at 1.1 Å, Ca at 2.4 Å", "on_the_relaxed_bare_face": "each element's outermost atom lies at a depth of 0.0 Å for Sr, 0.7 Å for Sn and 0.9 Å for Ca", "note": "The lattice lengths are the unstrained crystal's, and the bare levels the strained film's.", "hse06_gap_eV": 0.62, "r2scan_rvv10_gap_without_spin_orbit_coupling_eV": 0.57, "spin_orbit_coupling_included": true, "bare_ionisation_energy_eV": 2.75, "bare_electron_affinity_eV": 2.13}, "fit": "1 cell of SrCaSn(001) on 6 of AgCoO₂(0001), with [010] along [1-100], in 42.3 Å² and 126 atoms; the film is strained by +1.7% and −3.9% in the plane and +1.5% along its normal", "values": {"valence_offset_eV": 1.26, "conduction_offset_eV": -0.92, "work_of_separation_J_per_m2": 2.79, "shortest_distance_across_A": 2.34, "interface_dipole_eV": -1.95, "alignment": "straddling (type I), with the lower conduction edge in SrCaSn and the higher valence edge in SrCaSn"}, "standard_errors": {}, "definitions": {"valence_offset_eV": "The film's valence edge less the substrate's.", "conduction_offset_eV": "The film's conduction edge less the substrate's.", "work_of_separation_J_per_m2": "The energy to part the interface into two relaxed slabs, with the film still strained.", "shortest_distance_across_A": "The shortest distance between an atom of the substrate and one of the film.", "interface_dipole_eV": "How far joining raises the film's levels against the substrate's, from where a common vacuum level puts them."}, "search": ["the learned potential PET-MAD, with D3's dispersion, relaxed 32 placings, and has a work of separation of 2.62 J/m² for this one", "AgCoO₂(0001) is made neutral by a partly filled outer plane, and ends, before relaxing and in 2 cells of its face, in Ag, O₂ at 2.1 Å", "SrCaSn ends, before relaxing and in one cell of its face, in Sr, Sn at 0.7 Å, Ca at 1.1 Å, Ca at 2.4 Å"], "other_endings": [], "bonding": "shortest distance across 2.34 Å (Sr–O, the film's atom first); contacts within 1.17 times their covalent radii and 0.7 Å of both atoms' shortest: Sr–O 7.1 per nm² at 2.34–2.36 Å, Sn–Ag 7.1 per nm² at 2.61–3.01 Å, Ca–Ag 9.5 per nm² at 2.92–3.26 Å", "structure": {"cell_A": [[0.0, 4.941, 0.0], [-8.559, 0.0, 0.0], [0.0, 0.0, 61.44]], "symbols": "Ag O O Co Co O O Ag Ag O O Co Co O O Ag Ag O O Co Co O O Ag Ag O O Co Co O O Ag Ag O O Co Co O O Ag Ag O O Co Co O O Ag Ag O O Co Co O O Ag Ag O O Co Co O O Ag Ag O O Co Co O O Ag Ag O O Co Co O O Ag Ag O O Co Co O O Ag Ag O O Co Co O O Ag Sr Sn Ca Ca Sn Sr Sr Sn Ca Ca Sn Sr Sr Sn Ca Ca Sn Sr Sr Sn Ca Ca Sn Sr Sr Sn Ca Ca Sn Sr", "substrate_atoms": 96, "positions_from_the_learned_potential_A": [[-4.27, 0.67, 6.67], [-4.28, 4.15, 8.4], [-5.71, 1.62, 8.36], [-5.71, 0.0, 9.35], [-4.28, 2.48, 9.3], [-4.28, 0.84, 10.28], [-5.71, 3.28, 10.26], [-4.28, 0.82, 12.37], [-5.71, 3.29, 12.37], [-4.28, 0.82, 14.47], [-5.71, 3.29, 14.47], [-5.71, 0.0, 15.43], [-4.28, 2.47, 15.43], [-4.28, 4.12, 16.39], [-5.71, 1.65, 16.39], [-4.28, 4.12, 18.49], [-5.71, 1.65, 18.49], [-4.28, 4.12, 20.59], [-5.71, 1.65, 20.59], [-5.71, 0.0, 21.55], [-4.28, 2.47, 21.55], [-4.28, 0.82, 22.51], [-5.71, 3.29, 22.51], [-4.28, 0.82, 24.61], [-5.71, 3.29, 24.61], [-4.28, 0.84, 26.72], [-5.72, 3.3, 26.71], [-5.72, 0.0, 27.65], [-4.28, 2.49, 27.64], [-4.28, 4.12, 28.62], [-5.72, 1.66, 28.61], [-7.39, 4.02, 30.84], [-1.42, 0.67, 6.67], [-1.43, 4.15, 8.4], [-2.85, 1.62, 8.36], [-2.85, 0.0, 9.35], [-1.43, 2.48, 9.3], [-1.43, 0.84, 10.28], [-2.85, 3.28, 10.26], [-1.43, 0.82, 12.37], [-2.85, 3.29, 12.37], [-1.43, 0.82, 14.47], [-2.85, 3.29, 14.47], [-2.85, 0.0, 15.43], [-1.43, 2.47, 15.43], [-1.43, 4.12, 16.39], [-2.85, 1.65, 16.39], [-1.43, 4.12, 18.49], [-2.85, 1.65, 18.49], [-1.43, 4.12, 20.59], [-2.85, 1.65, 20.59], [-2.85, 0.0, 21.55], [-1.43, 2.47, 21.55], [-1.43, 0.82, 22.51], [-2.85, 3.29, 22.51], [-1.43, 0.82, 24.61], [-2.85, 3.29, 24.61], [-1.42, 0.82, 26.71], [-2.84, 3.3, 26.71], [-2.84, 0.0, 27.66], [-1.43, 2.48, 27.66], [-1.43, 4.12, 28.63], [-2.84, 1.66, 28.61], [-1.63, 3.98, 31.23], [-7.12, 0.67, 6.67], [-7.13, 4.15, 8.4], [-0.0, 1.62, 8.36], [-0.0, 0.0, 9.35], [-7.13, 2.48, 9.3], [-7.13, 0.84, 10.28], [-0.0, 3.28, 10.26], [-7.13, 0.82, 12.37], [-0.0, 3.29, 12.37], [-7.13, 0.82, 14.47], [-0.0, 3.29, 14.47], [0.0, 0.0, 15.43], [-7.13, 2.47, 15.43], [-7.13, 4.12, 16.39], [-8.56, 1.65, 16.39], [-7.13, 4.12, 18.49], [-8.56, 1.65, 18.49], [-7.13, 4.12, 20.59], [-8.56, 1.65, 20.59], [0.0, 0.0, 21.55], [-7.13, 2.47, 21.55], [-7.13, 0.82, 22.51], [-0.0, 3.29, 22.51], [-7.13, 0.82, 24.61], [-0.0, 3.29, 24.61], [-7.14, 0.82, 26.7], [-0.0, 3.3, 26.71], [-0.0, 4.94, 27.67], [-7.13, 2.48, 27.66], [-7.13, 4.12, 28.6], [-8.55, 1.65, 28.58], [-0.45, 1.53, 30.64], [-4.47, 1.56, 54.77], [-6.44, 4.02, 54.05], [-1.04, 4.02, 53.93], [-7.34, 1.55, 52.43], [-2.03, 1.56, 52.11], [-4.44, 4.03, 51.37], [-0.16, 4.03, 50.04], [-6.28, 1.56, 49.38], [-3.01, 1.56, 48.93], [-5.52, 4.03, 47.58], [-2.24, 4.03, 47.13], [-8.34, 1.56, 46.5], [-4.06, 1.56, 45.13], [-6.52, 4.03, 44.51], [-1.24, 4.03, 44.06], [-7.28, 1.55, 42.7], [-2.0, 1.55, 42.26], [-4.46, 4.02, 41.63], [-0.18, 4.02, 40.26], [-6.28, 1.56, 39.63], [-3.01, 1.56, 39.18], [-5.52, 4.03, 37.83], [-2.24, 4.03, 37.38], [-8.35, 1.56, 36.74], [-4.1, 1.56, 35.32], [-6.54, 4.04, 34.85], [-1.13, 4.03, 34.29], [-7.23, 1.57, 32.99], [-2.1, 1.56, 32.73], [-4.29, 0.88, 30.3]], "relaxed_positions_A": [[-4.27, 0.67, 6.67], [-4.28, 4.15, 8.4], [-5.71, 1.62, 8.36], [-5.71, 0.0, 9.35], [-4.28, 2.48, 9.3], [-4.28, 0.84, 10.28], [-5.71, 3.28, 10.26], [-4.28, 0.82, 12.37], [-5.71, 3.29, 12.37], [-4.28, 0.82, 14.47], [-5.71, 3.29, 14.47], [-5.71, 0.0, 15.43], [-4.28, 2.47, 15.43], [-4.28, 4.12, 16.39], [-5.71, 1.65, 16.39], [-4.28, 4.12, 18.49], [-5.71, 1.65, 18.49], [-4.28, 4.12, 20.59], [-5.71, 1.65, 20.59], [-5.71, 0.0, 21.55], [-4.28, 2.47, 21.55], [-4.28, 0.82, 22.51], [-5.71, 3.29, 22.51], [-4.28, 0.82, 24.61], [-5.71, 3.29, 24.61], [-4.27, 0.81, 26.72], [-5.69, 3.29, 26.72], [-5.7, -0.01, 27.67], [-4.27, 2.46, 27.67], [-4.27, 4.09, 28.66], [-5.72, 1.64, 28.64], [-7.45, 4.08, 30.82], [-1.42, 0.67, 6.67], [-1.43, 4.15, 8.4], [-2.85, 1.62, 8.36], [-2.85, 0.0, 9.35], [-1.43, 2.48, 9.3], [-1.43, 0.84, 10.28], [-2.85, 3.28, 10.26], [-1.43, 0.82, 12.37], [-2.85, 3.29, 12.37], [-1.43, 0.82, 14.47], [-2.85, 3.29, 14.47], [-2.85, 0.0, 15.43], [-1.43, 2.47, 15.43], [-1.43, 4.12, 16.39], [-2.85, 1.65, 16.39], [-1.43, 4.12, 18.49], [-2.85, 1.65, 18.49], [-1.43, 4.12, 20.59], [-2.85, 1.65, 20.59], [-2.85, 0.0, 21.55], [-1.43, 2.47, 21.55], [-1.43, 0.82, 22.51], [-2.85, 3.29, 22.51], [-1.43, 0.82, 24.61], [-2.85, 3.29, 24.61], [-1.42, 0.8, 26.71], [-2.84, 3.28, 26.72], [-2.83, -0.02, 27.68], [-1.42, 2.46, 27.67], [-1.42, 4.1, 28.66], [-2.84, 1.63, 28.65], [-1.67, 4.02, 31.13], [-7.12, 0.67, 6.67], [-7.13, 4.15, 8.4], [-0.0, 1.62, 8.36], [-0.0, 0.0, 9.35], [-7.13, 2.48, 9.3], [-7.13, 0.84, 10.28], [-0.0, 3.28, 10.26], [-7.13, 0.82, 12.37], [0.0, 3.29, 12.37], [-7.13, 0.82, 14.47], [0.0, 3.29, 14.47], [0.0, 0.0, 15.43], [-7.13, 2.47, 15.43], [-7.13, 4.12, 16.39], [-8.56, 1.65, 16.39], [-7.13, 4.12, 18.49], [-8.56, 1.65, 18.49], [-7.13, 4.12, 20.59], [-8.56, 1.65, 20.59], [0.0, 0.0, 21.55], [-7.13, 2.47, 21.55], [-7.13, 0.82, 22.51], [0.0, 3.29, 22.51], [-7.13, 0.82, 24.61], [0.0, 3.29, 24.61], [-7.12, 0.81, 26.71], [0.01, 3.28, 26.72], [0.01, 4.92, 27.67], [-7.11, 2.46, 27.67], [-7.13, 4.1, 28.63], [-8.52, 1.63, 28.57], [-0.54, 1.56, 30.55], [-4.51, 1.64, 54.61], [-6.49, 4.11, 53.9], [-1.08, 4.1, 53.77], [-7.39, 1.64, 52.27], [-2.08, 1.64, 51.96], [-4.48, 4.11, 51.21], [-0.21, 4.11, 49.88], [-6.32, 1.64, 49.22], [-3.05, 1.64, 48.77], [-5.56, 4.11, 47.42], [-2.29, 4.11, 46.97], [-8.39, 1.64, 46.35], [-4.11, 1.64, 44.98], [-6.57, 4.11, 44.35], [-1.28, 4.11, 43.9], [-7.33, 1.64, 42.55], [-2.04, 1.63, 42.1], [-4.51, 4.1, 41.47], [-0.23, 4.11, 40.1], [-6.32, 1.64, 39.48], [-3.05, 1.64, 39.03], [-5.56, 4.11, 37.68], [-2.29, 4.11, 37.23], [-8.42, 1.64, 36.61], [-4.11, 1.65, 35.21], [-6.53, 4.13, 34.62], [-1.17, 4.11, 34.21], [-7.33, 1.66, 32.88], [-2.06, 1.64, 32.66], [-4.31, 0.82, 30.31]], "largest_force_eV_per_A": 0.016}, "notes_on_the_results": {"warnings": ["Alone, the slab of AgCoO₂ has states deep in its gap, as a face that isn't fully reconstructed does. Its bare levels, the dipole and the work may therefore be far from a real surface's, and so may the line-up where the crystals hardly bond.", "The joined cell has rearranged, moving an atom of Ag in AgCoO₂ by 3.0 Å and an atom of Sr in SrCaSn by 2.2 Å, and another search could end elsewhere.", "The crystals have begun to react or mix, and the values include that. These atoms have lost at least half of their shortest bonds to their own crystal, and are bonded to the other: 1 Sr of SrCaSn (from Sn to O).", "Alone, the slab of AgCoO₂ has rearranged, moving an atom of Ag by 3.3 Å. Its bare levels are that slab's, and the work is measured against it."]}, "run_times": ["structure search with the learned potential PET-MAD and D3 (126 atoms): 344 s on 16 vCPUs (AMD EPYC).", "r²SCAN+rVV10 potentials and edges of a bulk crystal in our DFT code, 2 runs (8 to 12 atoms): 4 to 11 s each on 16 vCPUs (AMD EPYC).", "HSE06 band edges of a bulk crystal in our DFT code, 2 runs (8 to 12 atoms): 9 to 14 s each on 16 vCPUs (AMD EPYC).", "r²SCAN+rVV10 relaxation of a slab in our DFT code, 3 runs (30 to 126 atoms): 46 to 439 s each on 16 vCPUs (AMD EPYC).", "r²SCAN+rVV10 single point of a slab in our DFT code, 3 runs (30 to 126 atoms): 24 to 270 s each on 16 vCPUs (AMD EPYC, Intel Xeon)."]}